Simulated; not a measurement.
{"formula": "K6AlP3", "space_group": "P2_1/m", "property": "band gap", "method": {"name": "HSE06, without phonons or spin–orbit coupling, but for the values that name the coupling", "program": "dft", "known_error": "In our tests on 150 semiconductors to which it gave 1 to 4 eV, HSE06 missed the measured gap by 0.3 eV on average, and was up to about 1 eV too narrow in ionic ones."}, "notes": ["Coordinates of k are in the reciprocal axes of the conventional cell."], "values": {"band_gap_eV": 1.31, "gap_type": "indirect", "valence_top_at": "zone-boundary point k = (0.5, 0, 0)", "conduction_bottom_at": "Γ", "least_direct_gap_eV": 1.41, "least_direct_gap_at": "Γ", "band_gap_with_spin_orbit_eV": 1.31}, "structure": {"cell": {"a": 9.462, "b": 5.591, "c": 10.968, "beta": 100.67}, "sites": [["K", "2e", 0.0351, 0.25, 0.0716], ["K", "2e", 0.0555, 0.25, 0.4621], ["K", "2e", 0.3655, 0.25, 0.9811], ["K", "2e", 0.3888, 0.25, 0.3293], ["K", "2e", 0.4059, 0.25, 0.6326], ["K", "2e", 0.7586, 0.25, 0.221], ["Al", "2e", 0.8233, 0.25, 0.7209], ["P", "2e", 0.0707, 0.25, 0.7736], ["P", "2e", 0.6779, 0.25, 0.8744], ["P", "2e", 0.7126, 0.25, 0.5138]], "relaxed_in": "r²SCAN+rVV10", "starting_structure": "a guess, made by putting other elements into another crystal's structure, and relaxing or resizing it with learned potentials"}, "ground_state": {"method": "r²SCAN+rVV10", "program": "dft", "energy_above_hull_meV_per_atom": 0, "band_gap_eV": 1.0, "magnetic_order": "none"}, "notes_on_the_results": {"notes": ["Spin–orbit coupling doesn't change the gap in r²SCAN on this structure, and so is taken not to change HSE06's."]}, "run_times": {"this_property": ["HSE06 single point with band energies (20 atoms, 45 k-points, bands at 7 k-points): 33 s on 32 vCPUs (Intel Xeon).", "r²SCAN single point (20 atoms, 18 k-points): 13 s on 4 vCPUs (Intel Xeon).", "r²SCAN single point (20 atoms, 72 k-points): 12 s on 16 vCPUs (Intel Xeon).", "r²SCAN single point with band energies, 2 runs (20 atoms, 18 k-points): 7 s (bands at 20 k-points) and 8 s (bands at 61 k-points) on 16 vCPUs (AMD EPYC).", "r²SCAN single point with band energies (20 atoms, 18 k-points, bands at 10 k-points): 20 s on 4 vCPUs (Intel Xeon).", "r²SCAN+SOC single point with band energies (20 atoms, 18 k-points, with a search for the band edges over many further k-points): 26 s on 16 vCPUs (Intel Xeon).", "Together these used 34 vCPU-minutes.", "Of these, the runs added for a study of the band edges with spin–orbit coupling (methods run: r²SCAN, r²SCAN+SOC) used 16 vCPU-minutes.", "A calculation may also rest on runs that weren't added for it."]}}